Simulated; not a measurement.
{"property": "how strain changes a point defect's energies", "host": "zircon-type ZrSiO4", "formula": "ZrSiO4", "defect": "Al on a site of Si paired with a vacancy of O", "symbol": "Al_Si–v_O", "method": "Plane-wave PAW DFT, in a supercell of 180 sites with one k-point away from Γ, Gaussian smearing of 0.01 eV and no symmetry, at 0 K and without vibrations, dispersion or spin–orbit coupling. Each charge starts from its own lowest site, structure and spin, which a search of many sites, rebonded shapes and random moves had found in r²SCAN and HSE06, without strain and with an older build. HSE06 relaxed the atoms to 0.005 eV/Å without strain, and to 0.01 at each strain of the series. DD-r²SCAN and r²SCAN each moved the atoms again, without strain. Each method has its own lattice and elastic constants, and its cutoff's middle is 510 eV in HSE06, 570 eV in DD-r²SCAN and 570 eV in r²SCAN. DD-r²SCAN is a dielectric-dependent global hybrid on r²SCAN, whose 25.7% of exact exchange is the inverse of r²SCAN's optical permittivity. Each relaxed cell was searched for lower electronic states, with an open shell's net spin held. A strained one starts from the unstrained structure and magnetic order, so another form may come lower under strain. Dipoles come from the stress less the perfect supercell's, averaged over the defect's own symmetry. Charged formation energies have Kumagai and Oba's correction, with r²SCAN's static permittivity and its slope in the strain. Their dipoles take the band edge's own slope, in place of the program's estimated offset.", "known_error": "Against measurements, and as a share of their mean size, HSE06 missed the volumes of 12 dopants in Si, Ge, GaAs and diamond by 20% on average, the pressure shifts of 16 levels in Si, Ge, GaAs and InP by 19%, and the traceless dipoles of 6 defects in Si and diamond by 26%, with every clear sign right. Most of those levels' shifts are largely the band's own. No other host was checked, and so no oxide or nitride.", "definitions": "Strain and stress are positive in tension. The conventional cell's a lies along x and its b in the plane of x and y, and tensors are listed as xx, yy, zz, yz, xz and xy. The elastic dipole is minus the formation energy's slope in the strain, with the atoms' chemical potentials fixed. The relaxation volume is that energy's slope in the pressure, where 1 Å³ is 6.24 meV/GPa. It's the crystal's change of volume at a fixed number of sites. An atom's listed neighbours are only its nearest, and may leave out bonds that are over about a tenth longer. So these volumes and the series leave out the new site that a vacancy's atom may take elsewhere, which its formation volume and enthalpy would include. A charged defect's values depend on where its electrons go, and have the Fermi level tied to the valence band's top unless they name the conduction band. Where a strain splits either edge, dipoles and slopes take its mean, while the series takes the highest valence state and the lowest conduction one. Under biaxial strain the crystal is a film on the named plane with a free face, and under uniaxial stress a bar along the named direction with free sides, both by linear elasticity. Slopes are for the printed orientation under each equivalent plane or direction. The series takes at each sign the one that lowers the energy most, as if the defect could turn. Each charge is oriented and turned by itself, so the difference of two charges' printed slopes needn't be a level's. The values hold only for the printed form and its copies under the host's symmetry. Any form on an unlike site or along an unlike bond wasn't strained, though it can lie close in energy and have slopes of the other sign.", "notes": ["By the search it can also take the charge -2 and -1, at which it wasn't strained.", "All the methods share a supercell and k-point that needn't have the host's symmetry. Where an unpaired electron has nearly equal orbitals to choose from, that can pick one or turn the dipole.", "At a biaxial strain of +2% in HSE06, the charge +2 may have changed its form, as an atom moved 0.30 Å and its energy is 68 meV lower than the stresses account for."], "host_crystal": {"space_group": "I4_1/amd", "a_b_c_Å": {"HSE06": [6.616, 6.616, 5.966], "DD-r²SCAN": [6.585, 6.585, 5.952], "r²SCAN": [6.623, 6.623, 5.988]}, "volume_per_atom_Å3": {"HSE06": 10.88, "DD-r²SCAN": 10.75, "r²SCAN": 10.94}, "bulk_modulus_GPa": {"HSE06": 223, "DD-r²SCAN": 238, "r²SCAN": 223}, "elastic_constants_in_HSE06_GPa": {"C11": 415, "C12": 65, "C13": 156, "C33": 491, "C44": 111, "C66": 50}, "band_gap_eV": {"HSE06": 6.49, "DD-r²SCAN": 7.79, "r²SCAN": 5.24}, "gap_under_pressure_meV_per_GPa": {"HSE06": 27.5, "DD-r²SCAN": 26.8, "r²SCAN": 27.6}, "dipole_to_add_per_unit_charge_for_the_conduction_band_in_HSE06_eV": [6.3, 6.3, 5.6, 0.0, 0.0, 0.0]}, "states": [{"charge": 2, "net_spin_μB": 1, "structure_in_HSE06": {"point_group_within_0.04_Å": "1", "in_words": "One Al lies between the sites, with 4 O at 1.69 to 1.85 Å. A site of Si, which in the perfect crystal has 4 neighbours at a mean 1.62 Å, is empty, with 3 O at 1.67 to 1.81 Å from its middle. A site of O, which in the perfect crystal has 3 neighbours at a mean 2.01 Å, is empty, with 2 Zr at 2.31 to 2.43 Å from its middle. The host's other largest moves are O by 0.35 Å and O by 0.35 Å. The largest moments, in μB, are 0.87 on O.", "nearest_atoms_Å": ["Al -0.79 1.20 0.36", "O 1.60 0.20 1.48", "O -0.94 0.01 1.57", "O 0.31 1.23 -0.93", "O -0.78 2.97 0.80", "O -2.57 1.20 -0.13", "Zr 0.39 -3.48 -1.14", "Zr 0.40 0.14 -2.74"]}, "Bader_charges_and_volumes_in_HSE06": "Al +2.56 e and 3.5 Å³; the perfect host's O -1.53 e and 13.3 Å³; the perfect host's Si +3.30 e and 2.8 Å³; the perfect host's Zr +2.81 e and 9.5 Å³", "elastic_dipole_eV": {"HSE06": [5.5, 9.4, 9.4, -6.1, -3.4, 2.2], "DD-r²SCAN": [6.2, 9.9, 8.8, -6.4, -3.7, 2.3], "r²SCAN": [5.4, 9.4, 8.4, -6.0, -3.4, 2.4]}, "relaxation_volume_Å3": {"HSE06": 5.6, "DD-r²SCAN": 5.5, "r²SCAN": 5.5}, "relaxation_volume_with_the_Fermi_level_at_the_conduction_band_Å3": {"HSE06": 14.5, "DD-r²SCAN": 14.1, "r²SCAN": 14.3}, "slopes_of_the_formation_energy": {"meV_per_%_of_biaxial_strain": {"(0 0 1)": {"HSE06": -89, "DD-r²SCAN": -105, "r²SCAN": -94}}, "meV_per_%_of_strain_under_uniaxial_stress": {"[1 0 0]": {"HSE06": -22, "DD-r²SCAN": -31, "r²SCAN": -24}, "[0 1 0]": {"HSE06": -64, "DD-r²SCAN": -69, "r²SCAN": -66}}}}, {"charge": 1, "net_spin_μB": 0, "structure_in_HSE06": {"point_group_within_0.1_Å": "m", "in_words": "One Al has 3 O at 1.71 to 1.72 Å and 1 O at 1.97 Å, and lies 0.94 Å from a site of Si, which in the perfect crystal has 4 neighbours at a mean 1.62 Å. A site of O, which in the perfect crystal has 3 neighbours at a mean 2.01 Å, is empty, with 2 Zr at 2.32 to 2.42 Å and 1 Al at 2.54 Å from its middle. The host's other largest moves are O by 0.51 Å.", "nearest_atoms_Å": ["Al 0.00 1.02 0.76", "O 0.00 1.45 -0.89", "O -1.28 0.09 1.44", "O 1.27 0.09 1.43", "O 0.00 2.10 2.40", "Zr 0.00 -3.29 -1.17", "Zr 0.00 0.35 -2.76"]}, "Bader_charges_and_volumes_in_HSE06": "Al +2.56 e and 3.6 Å³", "elastic_dipole_eV": {"HSE06": [-2.6, 11.1, 6.8, -4.7, 0.0, 0.0], "DD-r²SCAN": [-2.4, 11.5, 6.4, -5.2, 0.0, 0.0], "r²SCAN": [-2.2, 10.6, 6.0, -4.8, 0.0, 0.0]}, "relaxation_volume_Å3": {"HSE06": 3.4, "DD-r²SCAN": 3.3, "r²SCAN": 3.3}, "relaxation_volume_with_the_Fermi_level_at_the_conduction_band_Å3": {"HSE06": 7.8, "DD-r²SCAN": 7.6, "r²SCAN": 7.7}, "slopes_of_the_formation_energy": {"meV_per_%_of_biaxial_strain": {"(0 0 1)": {"HSE06": -41, "DD-r²SCAN": -51, "r²SCAN": -46}}, "meV_per_%_of_strain_under_uniaxial_stress": {"[1 0 0]": {"HSE06": 52, "DD-r²SCAN": 49, "r²SCAN": 45}, "[0 1 0]": {"HSE06": -91, "DD-r²SCAN": -97, "r²SCAN": -89}}}}, {"charge": 0, "net_spin_μB": 1, "structure_in_HSE06": {"point_group_within_0.04_Å": "m", "in_words": "One Al has 3 O at 1.71 to 1.72 Å, and lies on a site of Si, which in the perfect crystal has 4 neighbours at a mean 1.62 Å. A site of O, which in the perfect crystal has 3 neighbours at a mean 2.01 Å, is empty, with 1 Al at 1.59 Å, 1 Zr at 2.21 Å and 1 Zr at 2.37 Å from its middle. The largest moments, in μB, are 0.32 on Al, 0.22 on Zr and 0.17 on Zr.", "nearest_atoms_Å": ["Al 0.00 0.59 0.53", "O -1.26 0.58 1.69", "O 0.00 1.80 -0.69", "O 1.26 0.58 1.69", "Zr 0.00 -2.77 -0.95", "Zr 0.00 0.71 -2.52"]}, "Bader_charges_and_volumes_in_HSE06": "Al +2.03 e and 9.9 Å³", "elastic_dipole_eV": {"HSE06": [0.8, 2.2, 5.7, -2.9, 0.0, 0.0], "DD-r²SCAN": [1.0, 2.0, 5.8, -3.1, 0.0, 0.0], "r²SCAN": [1.0, 1.9, 5.3, -2.9, 0.0, 0.0]}, "relaxation_volume_Å3": {"HSE06": 1.7, "DD-r²SCAN": 1.6, "r²SCAN": 1.7}, "slopes_of_the_formation_energy": {"meV_per_%_of_biaxial_strain": {"(0 0 1)": {"HSE06": 5, "DD-r²SCAN": 6, "r²SCAN": 5}}, "meV_per_%_of_strain_under_uniaxial_stress": {"[1 0 0]": {"HSE06": 10, "DD-r²SCAN": 8, "r²SCAN": 7}, "[0 1 0]": {"HSE06": -5, "DD-r²SCAN": -3, "r²SCAN": -2}}}}], "levels": [{"transition": "(+2/+1)", "notes": ["In r²SCAN it lies outside the gap."], "above_the_valence_band_eV": {"HSE06": 0.6, "DD-r²SCAN": 1.33, "r²SCAN": -0.24}, "growth_of_its_distance_from_the_valence_band_meV_per_GPa": {"HSE06": -14, "DD-r²SCAN": -14, "r²SCAN": -13}, "growth_of_its_distance_from_the_conduction_band_meV_per_GPa": {"HSE06": 41, "DD-r²SCAN": 41, "r²SCAN": 41}}, {"transition": "(+1/0)", "above_the_valence_band_eV": {"HSE06": 3.94, "DD-r²SCAN": 4.54, "r²SCAN": 2.99}, "growth_of_its_distance_from_the_valence_band_meV_per_GPa": {"HSE06": -11, "DD-r²SCAN": -10, "r²SCAN": -10}, "growth_of_its_distance_from_the_conduction_band_meV_per_GPa": {"HSE06": 38, "DD-r²SCAN": 37, "r²SCAN": 38}}], "agreement_of_the_methods": "Each of the defect's volumes and slopes has 3 methods. Of the 16 that aren't close to zero, they agree on every sign, and their range is a median 3% of the largest size. They agree on the order of the charges' volumes.", "series_in_HSE06": {"hydrostatic_pressure": {"volume_change_%": [-1.5, 0.0, 1.5], "pressure_GPa": [3.49, 0.0, -3.21], "band_gap_eV": [6.585, 6.493, 6.4], "charge_+2": {"change_in_formation_energy_meV": [112, 0, -125], "the_same_at_the_conduction_band_meV": [296, 0, -312], "mean_distance_from_Al_to_its_4_nearest_O_Å": [1.764, 1.767, 1.769], "mean_distance_from_an_empty_site_of_O_to_its_neighbours_less_any_that_has_left_its_site_Å": [2.348, 2.37, 2.392]}, "charge_+1": {"change_in_formation_energy_meV": [66, 0, -77], "the_same_at_the_conduction_band_meV": [158, 0, -170], "mean_distance_from_Al_to_its_3_nearest_O_Å": [1.707, 1.713, 1.719], "mean_distance_from_an_empty_site_of_O_to_its_neighbours_Å": [2.406, 2.424, 2.443]}, "charge_0": {"change_in_formation_energy_meV": [30, 0, -41], "mean_distance_from_Al_to_its_3_nearest_O_Å": [1.71, 1.715, 1.72], "mean_distance_from_an_empty_site_of_O_to_its_neighbours_Å": [2.036, 2.06, 2.084]}, "(+2/+1)_above_the_valence_band_eV": [0.551, 0.598, 0.646], "(+1/0)_above_the_valence_band_eV": [3.907, 3.943, 3.979]}, "biaxial_strain_on_(0 0 1)": {"strain_%": [-2.0, -1.0, 0.0, 1.0, 2.0], "stress_GPa": [-8.5, -4.03, 0.0, 3.61, 6.8], "volume_change_per_unit_strain": 1.37, "band_gap_eV": [6.677, 6.583, 6.493, 6.401, 6.307], "rise_of_the_valence_top_beyond_its_mean_slope_meV": [0, 2, 0, 2, 7], "charge_+2": {"change_in_formation_energy_meV": [142, 88, 0, -94, -284], "the_same_at_the_conduction_band_meV": [509, 267, 0, -278, -656], "mean_distance_from_Al_to_its_4_nearest_O_Å": [1.769, 1.767, 1.767, 1.767, 1.765], "mean_distance_from_an_empty_site_of_O_to_its_neighbours_less_any_that_has_left_its_site_Å": [2.336, 2.353, 2.37, 2.387, 2.398]}, "charge_+1": {"change_in_formation_energy_meV": [60, 39, 0, -42, -88], "the_same_at_the_conduction_band_meV": [243, 128, 0, -135, -275], "mean_distance_from_Al_to_its_3_nearest_O_Å": [1.706, 1.709, 1.713, 1.716, 1.719], "mean_distance_from_an_empty_site_of_O_to_its_neighbours_Å": [2.388, 2.406, 2.424, 2.443, 2.461]}, "charge_0": {"change_in_formation_energy_meV": [-38, -12, 0, 0.0, -10], "mean_distance_from_Al_to_its_3_nearest_O_Å": [1.71, 1.713, 1.715, 1.717, 1.719], "mean_distance_from_an_empty_site_of_O_to_its_neighbours_Å": [2.022, 2.041, 2.06, 2.079, 2.098]}, "(+2/+1)_above_the_valence_band_eV": [0.516, 0.549, 0.598, 0.649, 0.793], "(+1/0)_above_the_valence_band_eV": [3.846, 3.893, 3.943, 3.986, 4.022]}, "uniaxial_stress_along_[1 0 0]_unless_another_is_named": {"strain_%": [-1.0, 0.0, 1.0], "stress_GPa": [-3.79, 0.0, 3.49], "volume_change_per_unit_strain": 0.65, "band_gap_eV": [6.536, 6.493, 6.449], "charge_+2": {"direction": ["[1 0 0]", null, "[0 1 0]"], "change_in_formation_energy_meV": [17, 0, -71], "the_same_at_the_conduction_band_meV": [102, 0, -159], "mean_distance_from_Al_to_its_4_nearest_O_Å": [1.767, 1.767, 1.767], "mean_distance_from_an_empty_site_of_O_to_its_neighbours_less_any_that_has_left_its_site_Å": [2.378, 2.37, 2.394]}, "charge_+1": {"direction": ["[1 0 0]", null, "[0 1 0]"], "change_in_formation_energy_meV": [-55, 0, -99], "the_same_at_the_conduction_band_meV": [-12, 0, -144], "mean_distance_from_Al_to_its_3_nearest_O_Å": [1.712, 1.713, 1.715], "mean_distance_from_an_empty_site_of_O_to_its_neighbours_Å": [2.43, 2.424, 2.448]}, "charge_0": {"direction": ["[1 0 0]", null, "[0 1 0]"], "change_in_formation_energy_meV": [-11, 0, -11], "mean_distance_from_Al_to_its_3_nearest_O_Å": [1.714, 1.715, 1.716], "mean_distance_from_an_empty_site_of_O_to_its_neighbours_Å": [2.062, 2.06, 2.08]}, "(+2/+1)_above_the_valence_band_eV": [0.526, 0.598, 0.57], "(+1/0)_above_the_valence_band_eV": [3.988, 3.943, 4.032]}}, "run_times": ["HSE06 relaxation and search for lower states of the perfect supercell, in the DFT code (180 atoms): 40 s on one H100.", "HSE06 relaxation and search for lower states, in the DFT code, 4 runs (179 atoms): 33 to 57 s each on one H100.", "HSE06 relaxations and searches for lower states under strain of the perfect supercell, in the DFT code, 4 runs (180 atoms): 57 to 122 s each on one H200.", "HSE06 relaxations and searches for lower states under strain, in the DFT code, 3 runs (179 atoms): 192 to 337 s each on one H100.", "DD-r²SCAN relaxation and search for lower states of the perfect supercell, in the DFT code (180 atoms): 60 s on one H100.", "DD-r²SCAN relaxation and search for lower states, in the DFT code, 3 runs (179 atoms): 50 to 81 s each on one H100.", "r²SCAN relaxation and search for lower states of the perfect supercell, in the DFT code (180 atoms): 416 s on 8 vCPUs (AMD EPYC).", "r²SCAN relaxation and search for lower states, in the DFT code, 3 runs (179 atoms): 381 to 492 s each on 8 vCPUs (AMD EPYC 9755)."]}